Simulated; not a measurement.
{"material": "I4/mmm Sr₂TiO₄(110) on P2₁/c La₂SiO₅(100)", "family": "junctions of semiconductors and insulators", "design": {"substrate": "La2SiO5", "film": "Sr2TiO4", "fit": 1}, "method": "One abrupt interface between two stoichiometric slabs in vacuum, at 0 K, with the film strained to the substrate. Indices are on the axes of each space group's standard setting. Each crystal was relaxed beforehand in r²SCAN+rVV10 in VASP. The learned potential PET-MAD ranked its faces and endings, and with D3 chose the arrangement, and but for magnetic metals and some other magnets set the film's thinning and inner displacements and each slab's far face, which DFT holds as they are. r²SCAN+rVV10 in our DFT code (PAW, 480 eV, dipole correction) relaxed up to 6 Å on each side of the interface, and the same atoms of each slab alone, for up to three pairs of endings. The values are those of the pair with the highest work of separation less the cost of its two cuts, which is the potential's less what the bare slabs gain in DFT. Band edges are those of the unstrained bulk crystals in HSE06, plus any spin–orbit shift from r²SCAN in VASP, lined up by the atoms' potentials in each slab's middle, and followed to the interface along any field there.", "check_against_measurements": {"summary": "The valence offsets were compared with published measurements on 103 pairs, whatever face was measured, and the conduction offsets on 40, many of them derived from measured gaps. They were 0.91 and 0.93 eV off (root mean square). Half of the valence offsets were within 0.38 eV, but 19 missed by over 1 eV, and the worst by 3.9 eV. Sorted afterwards, those with a face that is said to be made neutral by a partly filled plane, or with a warning of a field, did no better than predicting no change, and those with a gap of over 6 eV were about 1.2 eV off. The work and the dipole are unchecked. About a fifth of the library was added after this comparison: most of its magnets, ordered alloys and semimetals, every crystal of over 24 atoms, and those with Pr, Nd or a noble gas.", "properties": {"valence offset": {"bar": "missed, with a mean error in a change of 0.92 eV, against a bar of 0.35 and 1.76 for predicting no change", "least_change_taken_as_resolved": "0.95 eV"}, "conduction offset": {"bar": "missed, with a mean error in a change of 0.70 eV, against a bar of 0.35 and 1.42 for predicting no change", "least_change_taken_as_resolved": "0.95 eV"}}}, "known_limit": "Our DFT code often warns that a k-mesh, which is shifted off Γ, lacks the crystal's symmetry. For 107 bulk crystals with that warning, the HSE06 gaps were within 0.1 eV of VASP's. Its effect on the slabs is untested.", "warnings": ["Only those faces of La₂SiO₅ that have small cells were tried, so it may have one of lower energy.", "Nothing tests how far the two crystals would react in time, or whether this interface could be grown. Other faces, endings or oxygen contents can give very different values."], "caution": "Some of these results are doubtful; see the notes after them.", "substrate": {"formula": "La2SiO5", "space_group": "P2_1/c", "lattice_lengths_A": [9.279, 7.502, 7.012], "face": "(100)", "cells_in_the_ending": 1, "outer_planes_before_relaxing": "La₂O₂, O₂ at 0.4 Å, Si₂O₂ at 1.0 Å, O₄ at 2.6 Å", "on_the_relaxed_bare_face": "each element's outermost atom lies at a depth of 0.0 Å for O, 0.1 Å for La and 0.6 Å for Si", "hse06_gap_eV": 6.24, "r2scan_rvv10_gap_without_spin_orbit_coupling_eV": 5.07, "spin_orbit_coupling_included": true, "bare_ionisation_energy_eV": 6.04, "bare_electron_affinity_eV": -0.2}, "film": {"formula": "Sr2TiO4", "space_group": "I4/mmm", "lattice_lengths_A": [3.881, 3.881, 12.579], "face": "(110)", "cells_in_the_ending": 1, "outer_planes_before_relaxing": "O, Sr₂TiO₂ at 1.4 Å, O₂ at 2.7 Å (the cut goes through a plane of O₂, and leaves it partly filled, with O)", "on_the_relaxed_bare_face": "each element's outermost atom lies at a depth of 0.0 Å for O, 1.1 Å for Ti and 1.1 Å for Sr", "note": "The lattice lengths are the unstrained crystal's, and the bare levels the strained film's.", "hse06_gap_eV": 3.53, "r2scan_rvv10_gap_without_spin_orbit_coupling_eV": 2.43, "spin_orbit_coupling_included": true, "bare_ionisation_energy_eV": 6.46, "bare_electron_affinity_eV": 2.93}, "fit": "3 cells of Sr₂TiO₄(110) on 2 of La₂SiO₅(100), with [1-1-1] along [001], in 105.2 Å² and 339 atoms; the film is strained by +2.5% and −0.9% in the plane and −0.3% along its normal", "values": {"valence_offset_eV": 0.8, "conduction_offset_eV": -1.9, "work_of_separation_J_per_m2": 1.23, "shortest_distance_across_A": 2.0, "interface_dipole_eV": 1.22, "alignment": "straddling (type I), with the lower conduction edge in Sr₂TiO₄ and the higher valence edge in Sr₂TiO₄"}, "standard_errors": {}, "definitions": {"valence_offset_eV": "The film's valence edge less the substrate's.", "conduction_offset_eV": "The film's conduction edge less the substrate's.", "work_of_separation_J_per_m2": "The energy to part the interface into two relaxed slabs, with the film still strained.", "shortest_distance_across_A": "The shortest distance between an atom of the substrate and one of the film.", "interface_dipole_eV": "How far joining raises the film's levels against the substrate's, from where a common vacuum level puts them."}, "search": ["the learned potential PET-MAD, with D3's dispersion, relaxed 32 placings, and has a work of separation of 1.27 J/m² for this one", "La₂SiO₅ ends, before relaxing and in one cell of its face, in La₂O₂, O₂ at 0.4 Å, Si₂O₂ at 1.0 Å, O₄ at 2.6 Å", "Sr₂TiO₄ ends, before relaxing and in one cell of its face, in O, Sr₂TiO₂ at 1.4 Å, O₂ at 2.7 Å (the cut goes through a plane of O₂, and leaves it partly filled, with O)"], "other_endings": [], "bonding": "shortest distance across 2.00 Å (Ti–O, the film's atom first); contacts within 1.17 times their covalent radii and 0.7 Å of both atoms' shortest: Ti–O 1.9 per nm² at 2.00–2.40 Å, O–La 6.7 per nm² at 2.24–3.06 Å, Sr–O 7.6 per nm² at 2.45–2.89 Å, Sr–Si 1.9 per nm² at 3.31–3.42 Å", "structure": {"cell_A": [[7.012, 0.0, 0.0], [0.0, 15.003, 0.0], [0.0, 0.0, 57.6]], "symbols": "O O La La O O Si Si O O O O O O La La La La O O O O O O Si Si O O La La O O O O La La O O Si Si O O O O O O La La La La O O O O O O Si Si O O La La O O O O La La O O Si Si O O O O O O La La La La O O O O O O Si Si O O La La O O O O La La O O Si Si O O O O O O La La La La O O O O O O Si Si O O La La O O O O La La O O Si Si O O O O O O La La La La O O O O O O Si Si O O La La O O O O La La O O Si Si O O O O O O La La La La O O O O O O Si Si O O La La O O O Sr Sr Ti O O O O Sr Sr Ti O O O O Sr Sr Ti O O O O Sr Sr Ti O O O O Sr Sr Ti O O O O Sr Sr Ti O O O O Sr Sr Ti O O O O Sr Sr Ti O O O O Sr Sr Ti O O O O Sr Sr Ti O O O O Sr Sr Ti O O O O Sr Sr Ti O O O O Sr Sr Ti O O O O Sr Sr Ti O O O O Sr Sr Ti O O O O Sr Sr Ti O O O O Sr Sr Ti O O O O Sr Sr Ti O O O O Sr Sr Ti O O O O Sr Sr Ti O O O O Sr Sr Ti O O O", "substrate_atoms": 192, "positions_from_the_learned_potential_A": [[3.19, 2.06, 6.67], [6.69, 1.68, 6.68], [3.08, 4.42, 6.65], [6.58, 6.83, 6.64], [5.38, 4.18, 6.63], [1.88, 7.06, 6.62], [3.0, 0.57, 7.26], [6.5, 3.17, 7.26], [0.81, 4.18, 7.29], [4.32, 7.07, 7.29], [2.75, 0.82, 8.9], [6.26, 2.93, 8.9], [3.13, 4.63, 8.9], [6.64, 6.61, 8.9], [0.79, 4.69, 9.78], [4.3, 6.56, 9.78], [4.02, 2.74, 10.03], [0.52, 1.01, 10.02], [1.76, 2.82, 10.91], [5.26, 0.93, 10.91], [2.02, 6.49, 10.98], [5.53, 4.76, 10.98], [4.12, 3.22, 12.49], [0.61, 0.53, 12.49], [1.83, 6.92, 12.54], [5.33, 4.34, 12.54], [6.6, 3.47, 13.12], [3.09, 0.28, 13.12], [1.92, 2.6, 13.34], [5.43, 1.15, 13.34], [1.59, 5.65, 13.5], [5.09, 5.61, 13.5], [0.29, 1.86, 15.13], [3.79, 1.89, 15.13], [6.96, 4.91, 15.29], [3.46, 6.35, 15.29], [2.29, 4.03, 15.5], [5.79, 7.22, 15.5], [0.05, 0.58, 16.08], [3.55, 3.17, 16.08], [4.77, 4.28, 16.13], [1.26, 6.97, 16.13], [6.86, 0.99, 17.66], [3.36, 2.76, 17.66], [0.12, 4.7, 17.71], [3.62, 6.55, 17.71], [4.86, 4.69, 18.61], [1.36, 6.57, 18.61], [1.06, 2.82, 18.81], [4.57, 0.94, 18.81], [5.81, 2.8, 19.7], [2.3, 0.95, 19.7], [6.07, 6.51, 19.76], [2.57, 4.74, 19.76], [1.16, 3.22, 21.28], [4.66, 0.53, 21.28], [5.88, 6.92, 21.33], [2.37, 4.34, 21.33], [3.64, 3.47, 21.91], [0.13, 0.28, 21.91], [5.97, 2.6, 22.13], [2.47, 1.15, 22.13], [5.64, 5.65, 22.29], [2.13, 5.61, 22.29], [4.34, 1.86, 23.92], [0.83, 1.89, 23.92], [4.0, 4.91, 24.08], [0.5, 6.35, 24.08], [6.34, 4.03, 24.3], [2.83, 7.22, 24.3], [4.1, 0.58, 24.87], [0.59, 3.17, 24.87], [1.8, 4.28, 24.93], [5.31, 6.97, 24.93], [3.9, 0.97, 26.45], [0.44, 2.79, 26.47], [4.14, 4.72, 26.51], [0.6, 6.48, 26.52], [1.89, 4.74, 27.44], [5.35, 6.55, 27.45], [5.14, 2.79, 27.46], [1.73, 0.97, 27.77], [2.88, 2.89, 28.42], [6.56, 0.92, 28.37], [3.1, 6.61, 28.65], [6.51, 5.0, 29.06], [5.33, 2.84, 29.76], [1.81, 0.47, 30.34], [2.82, 7.0, 30.25], [6.37, 3.98, 30.35], [0.75, 3.25, 30.73], [4.2, 14.85, 29.48], [3.16, 3.17, 30.83], [6.32, 0.73, 30.64], [2.68, 5.6, 31.05], [5.61, 4.32, 31.76], [3.19, 9.56, 6.67], [6.69, 9.19, 6.68], [3.08, 11.92, 6.65], [6.58, 14.33, 6.64], [5.38, 11.69, 6.63], [1.88, 14.56, 6.62], [3.0, 8.07, 7.26], [6.5, 10.67, 7.26], [0.81, 11.68, 7.29], [4.32, 14.57, 7.29], [2.75, 8.32, 8.9], [6.26, 10.43, 8.9], [3.13, 12.14, 8.9], [6.64, 14.11, 8.9], [0.79, 12.2, 9.78], [4.3, 14.06, 9.78], [4.02, 10.24, 10.03], [0.52, 8.51, 10.02], [1.76, 10.32, 10.91], [5.26, 8.43, 10.91], [2.02, 13.99, 10.98], [5.53, 12.26, 10.98], [4.12, 10.72, 12.49], [0.61, 8.03, 12.49], [1.83, 14.42, 12.54], [5.33, 11.84, 12.54], [6.6, 10.97, 13.12], [3.09, 7.78, 13.12], [1.92, 10.1, 13.34], [5.43, 8.66, 13.34], [1.59, 13.15, 13.5], [5.09, 13.11, 13.5], [0.29, 9.36, 15.13], [3.79, 9.4, 15.13], [6.96, 12.41, 15.29], [3.46, 13.85, 15.29], [2.29, 11.53, 15.5], [5.79, 14.72, 15.5], [0.05, 8.09, 16.08], [3.55, 10.67, 16.08], [4.77, 11.78, 16.13], [1.26, 14.47, 16.13], [6.86, 8.5, 17.66], [3.36, 10.26, 17.66], [0.12, 12.2, 17.71], [3.62, 14.05, 17.71], [4.86, 12.19, 18.61], [1.36, 14.07, 18.61], [1.06, 10.32, 18.81], [4.57, 8.44, 18.81], [5.81, 10.3, 19.7], [2.3, 8.45, 19.7], [6.07, 14.01, 19.76], [2.57, 12.25, 19.76], [1.16, 10.72, 21.28], [4.66, 8.03, 21.28], [5.88, 14.42, 21.33], [2.37, 11.84, 21.33], [3.64, 10.97, 21.91], [0.13, 7.78, 21.91], [5.97, 10.1, 22.13], [2.47, 8.66, 22.13], [5.64, 13.15, 22.29], [2.13, 13.11, 22.29], [4.34, 9.36, 23.92], [0.83, 9.4, 23.92], [4.0, 12.41, 24.08], [0.5, 13.85, 24.08], [6.34, 11.53, 24.3], [2.83, 14.72, 24.3], [4.1, 8.09, 24.87], [0.59, 10.67, 24.87], [1.8, 11.78, 24.93], [5.31, 14.47, 24.93], [3.88, 8.47, 26.44], [0.36, 10.27, 26.43], [4.11, 12.32, 26.54], [0.72, 14.11, 26.5], [1.81, 12.22, 27.39], [5.46, 14.07, 27.41], [5.07, 10.37, 27.53], [1.55, 8.4, 27.56], [2.76, 10.26, 28.22], [6.24, 8.49, 28.39], [2.43, 12.92, 29.62], [6.57, 12.24, 28.58], [4.96, 10.93, 30.04], [1.6, 8.11, 30.07], [2.96, 14.26, 30.4], [6.28, 11.92, 30.18], [0.33, 10.82, 30.77], [4.0, 7.91, 30.94], [2.7, 10.5, 30.52], [6.27, 8.56, 30.78], [3.31, 13.95, 31.97], [6.21, 13.26, 31.07], [4.42, 1.33, 50.98], [6.86, 11.08, 49.86], [5.71, 14.55, 49.86], [2.69, 12.63, 49.93], [4.6, 12.23, 49.93], [1.12, 13.79, 49.9], [3.49, 14.3, 48.67], [4.65, 1.76, 48.37], [1.12, 13.61, 47.14], [4.49, 12.15, 47.16], [3.96, 0.34, 47.21], [5.82, 14.56, 47.18], [6.83, 11.23, 47.2], [4.55, 1.59, 45.76], [3.37, 14.11, 45.86], [6.95, 11.09, 44.45], [5.66, 14.64, 44.45], [2.8, 12.87, 44.45], [4.63, 12.07, 44.45], [0.98, 13.67, 44.45], [3.39, 14.12, 43.08], [4.55, 1.62, 43.08], [1.11, 13.59, 41.71], [4.49, 12.14, 41.71], [3.97, 0.37, 41.71], [5.8, 14.57, 41.71], [6.82, 11.17, 41.71], [4.56, 1.62, 40.34], [3.39, 14.12, 40.34], [6.95, 11.09, 38.97], [5.66, 14.64, 38.97], [2.8, 12.87, 38.97], [4.63, 12.07, 38.97], [0.98, 13.67, 38.97], [3.38, 14.13, 37.58], [4.56, 1.62, 37.6], [1.13, 13.64, 36.27], [4.49, 12.14, 36.32], [3.96, 0.37, 36.23], [5.8, 14.6, 36.22], [6.84, 11.21, 36.34], [4.57, 1.71, 34.85], [3.45, 14.24, 34.8], [7.0, 11.28, 33.45], [5.63, 14.4, 33.58], [2.83, 12.77, 33.51], [4.65, 12.09, 33.81], [1.06, 13.66, 33.71], [4.53, 1.54, 32.09], [6.76, 6.33, 50.98], [2.18, 1.08, 49.86], [1.04, 4.54, 49.86], [5.03, 2.63, 49.93], [6.94, 2.23, 49.93], [3.46, 3.78, 49.9], [5.82, 4.3, 48.67], [6.98, 6.76, 48.37], [3.46, 3.61, 47.14], [6.83, 2.14, 47.16], [6.3, 5.34, 47.21], [1.14, 4.56, 47.18], [2.15, 1.22, 47.2], [6.89, 6.59, 45.76], [5.7, 4.1, 45.86], [2.28, 1.09, 44.45], [0.99, 4.64, 44.45], [5.14, 2.87, 44.45], [6.96, 2.06, 44.45], [3.31, 3.67, 44.45], [5.72, 4.12, 43.08], [6.89, 6.62, 43.08], [3.45, 3.59, 41.71], [6.83, 2.14, 41.71], [6.31, 5.37, 41.71], [1.12, 4.56, 41.71], [2.15, 1.17, 41.71], [6.89, 6.62, 40.34], [5.72, 4.12, 40.34], [2.28, 1.09, 38.97], [0.99, 4.64, 38.97], [5.14, 2.87, 38.97], [6.96, 2.06, 38.97], [3.31, 3.67, 38.97], [5.72, 4.07, 37.52], [6.89, 6.58, 37.62], [3.4, 3.61, 36.16], [6.83, 2.13, 36.22], [6.24, 5.34, 36.19], [1.06, 4.57, 36.12], [2.16, 1.23, 36.21], [6.79, 6.79, 34.94], [5.7, 4.23, 34.63], [2.25, 0.95, 33.47], [0.91, 4.68, 33.18], [5.16, 2.73, 33.44], [6.9, 1.98, 33.39], [3.23, 3.61, 33.28], [6.98, 6.82, 32.19], [2.08, 11.33, 50.98], [4.52, 6.08, 49.86], [3.37, 9.54, 49.86], [0.35, 7.63, 49.93], [2.27, 7.23, 49.93], [5.8, 8.78, 49.9], [1.15, 9.3, 48.67], [2.31, 11.76, 48.37], [5.79, 8.61, 47.14], [2.16, 7.15, 47.16], [1.62, 10.34, 47.21], [3.48, 9.56, 47.18], [4.49, 6.23, 47.2], [2.21, 11.6, 45.76], [1.03, 9.1, 45.86], [4.62, 6.09, 44.45], [3.32, 9.64, 44.45], [0.47, 7.87, 44.45], [2.29, 7.06, 44.45], [5.65, 8.67, 44.45], [1.05, 9.12, 43.08], [2.22, 11.62, 43.08], [5.78, 8.59, 41.71], [2.16, 7.14, 41.71], [1.63, 10.37, 41.71], [3.46, 9.56, 41.71], [4.48, 6.17, 41.71], [2.22, 11.62, 40.34], [1.05, 9.12, 40.34], [4.62, 6.09, 38.97], [3.32, 9.64, 38.97], [0.47, 7.87, 38.97], [2.29, 7.06, 38.97], [5.65, 8.67, 38.97], [1.03, 9.09, 37.58], [2.22, 11.59, 37.7], [5.81, 8.61, 36.4], [2.18, 7.13, 36.31], [1.59, 10.43, 36.24], [3.51, 9.52, 36.32], [4.47, 6.15, 36.31], [2.3, 11.74, 35.11], [1.12, 9.32, 34.78], [4.42, 6.03, 33.07], [3.58, 9.59, 33.87], [0.5, 7.8, 33.66], [2.3, 7.23, 33.73], [5.99, 9.04, 33.21], [2.34, 11.24, 32.6]], "relaxed_positions_A": [[3.19, 2.06, 6.67], [6.69, 1.68, 6.68], [3.08, 4.42, 6.65], [6.58, 6.83, 6.64], [5.38, 4.18, 6.63], [1.88, 7.06, 6.62], [3.0, 0.57, 7.26], [6.5, 3.17, 7.26], [0.81, 4.18, 7.29], [4.32, 7.07, 7.29], [2.75, 0.82, 8.9], [6.26, 2.93, 8.9], [3.13, 4.63, 8.9], [6.64, 6.61, 8.9], [0.79, 4.69, 9.78], [4.3, 6.56, 9.78], [4.02, 2.74, 10.03], [0.52, 1.01, 10.02], [1.76, 2.82, 10.91], [5.26, 0.93, 10.91], [2.02, 6.49, 10.98], [5.53, 4.76, 10.98], [4.12, 3.22, 12.49], [0.61, 0.53, 12.49], [1.83, 6.92, 12.54], [5.33, 4.34, 12.54], [6.6, 3.47, 13.12], [3.09, 0.28, 13.12], [1.92, 2.6, 13.34], [5.43, 1.15, 13.34], [1.59, 5.65, 13.5], [5.09, 5.61, 13.5], [0.29, 1.86, 15.13], [3.79, 1.89, 15.13], [6.96, 4.91, 15.29], [3.46, 6.35, 15.29], [2.29, 4.03, 15.5], [5.79, 7.22, 15.5], [0.05, 0.58, 16.08], [3.55, 3.17, 16.08], [4.77, 4.28, 16.13], [1.26, 6.97, 16.13], [6.86, 0.99, 17.66], [3.36, 2.76, 17.66], [0.12, 4.7, 17.71], [3.62, 6.55, 17.71], [4.86, 4.69, 18.61], [1.36, 6.57, 18.61], [1.06, 2.82, 18.81], [4.57, 0.94, 18.81], [5.81, 2.8, 19.7], [2.3, 0.95, 19.7], [6.07, 6.51, 19.76], [2.57, 4.74, 19.76], [1.16, 3.22, 21.28], [4.66, 0.53, 21.28], [5.88, 6.92, 21.33], [2.37, 4.34, 21.33], [3.64, 3.47, 21.91], [0.13, 0.28, 21.91], [5.97, 2.6, 22.13], [2.47, 1.15, 22.13], [5.64, 5.65, 22.29], [2.13, 5.61, 22.29], [4.34, 1.86, 23.92], [0.83, 1.89, 23.92], [4.0, 4.91, 24.08], [0.5, 6.35, 24.08], [6.34, 4.03, 24.3], [2.83, 7.22, 24.3], [4.1, 0.58, 24.87], [0.59, 3.17, 24.87], [1.8, 4.28, 24.93], [5.31, 6.97, 24.93], [3.9, 0.97, 26.46], [0.43, 2.79, 26.47], [4.14, 4.71, 26.52], [0.6, 6.49, 26.53], [1.89, 4.73, 27.43], [5.34, 6.56, 27.44], [5.15, 2.79, 27.48], [1.75, 0.95, 27.81], [2.88, 2.9, 28.43], [6.57, 0.91, 28.39], [3.1, 6.6, 28.66], [6.48, 4.97, 29.03], [5.33, 2.82, 29.77], [1.82, 0.49, 30.38], [2.82, 7.0, 30.26], [6.37, 3.98, 30.34], [0.75, 3.27, 30.74], [4.18, 14.86, 29.48], [3.17, 3.17, 30.85], [6.31, 0.72, 30.66], [2.68, 5.6, 31.07], [5.6, 4.34, 31.75], [3.19, 9.56, 6.67], [6.69, 9.19, 6.68], [3.08, 11.92, 6.65], [6.58, 14.33, 6.64], [5.38, 11.69, 6.63], [1.88, 14.56, 6.62], [3.0, 8.07, 7.26], [6.5, 10.67, 7.26], [0.81, 11.68, 7.29], [4.32, 14.57, 7.29], [2.75, 8.32, 8.9], [6.26, 10.43, 8.9], [3.13, 12.14, 8.9], [6.64, 14.11, 8.9], [0.79, 12.2, 9.78], [4.3, 14.06, 9.78], [4.02, 10.24, 10.03], [0.52, 8.51, 10.02], [1.76, 10.32, 10.91], [5.26, 8.43, 10.91], [2.02, 13.99, 10.98], [5.53, 12.26, 10.98], [4.12, 10.72, 12.49], [0.61, 8.03, 12.49], [1.83, 14.42, 12.54], [5.33, 11.84, 12.54], [6.6, 10.97, 13.12], [3.09, 7.78, 13.12], [1.92, 10.1, 13.34], [5.43, 8.66, 13.34], [1.59, 13.15, 13.5], [5.09, 13.11, 13.5], [0.29, 9.36, 15.13], [3.79, 9.4, 15.13], [6.96, 12.41, 15.29], [3.46, 13.85, 15.29], [2.29, 11.53, 15.5], [5.79, 14.72, 15.5], [0.05, 8.09, 16.08], [3.55, 10.67, 16.08], [4.77, 11.78, 16.13], [1.26, 14.47, 16.13], [6.86, 8.5, 17.66], [3.36, 10.26, 17.66], [0.12, 12.2, 17.71], [3.62, 14.05, 17.71], [4.86, 12.19, 18.61], [1.36, 14.07, 18.61], [1.06, 10.32, 18.81], [4.57, 8.44, 18.81], [5.81, 10.3, 19.7], [2.3, 8.45, 19.7], [6.07, 14.01, 19.76], [2.57, 12.25, 19.76], [1.16, 10.72, 21.28], [4.66, 8.03, 21.28], [5.88, 14.42, 21.33], [2.37, 11.84, 21.33], [3.64, 10.97, 21.91], [0.13, 7.78, 21.91], [5.97, 10.1, 22.13], [2.47, 8.66, 22.13], [5.64, 13.15, 22.29], [2.13, 13.11, 22.29], [4.34, 9.36, 23.92], [0.83, 9.4, 23.92], [4.0, 12.41, 24.08], [0.5, 13.85, 24.08], [6.34, 11.53, 24.3], [2.83, 14.72, 24.3], [4.1, 8.09, 24.87], [0.59, 10.67, 24.87], [1.8, 11.78, 24.93], [5.31, 14.47, 24.93], [3.88, 8.47, 26.44], [0.36, 10.27, 26.44], [4.11, 12.32, 26.55], [0.72, 14.12, 26.51], [1.8, 12.21, 27.39], [5.47, 14.08, 27.41], [5.07, 10.37, 27.55], [1.56, 8.4, 27.58], [2.77, 10.27, 28.23], [6.25, 8.48, 28.4], [2.42, 12.93, 29.62], [6.57, 12.24, 28.59], [4.97, 10.92, 30.06], [1.61, 8.12, 30.1], [2.96, 14.27, 30.41], [6.28, 11.92, 30.2], [0.33, 10.83, 30.81], [4.02, 7.89, 30.95], [2.7, 10.52, 30.53], [6.28, 8.57, 30.8], [3.32, 13.94, 31.98], [6.2, 13.27, 31.08], [4.43, 1.32, 50.98], [6.86, 11.08, 49.87], [5.72, 14.54, 49.86], [2.69, 12.63, 49.93], [4.61, 12.23, 49.94], [1.13, 13.78, 49.91], [3.49, 14.3, 48.68], [4.65, 1.76, 48.38], [1.12, 13.61, 47.15], [4.5, 12.15, 47.16], [3.96, 0.33, 47.21], [5.82, 14.56, 47.19], [6.83, 11.22, 47.21], [4.55, 1.59, 45.76], [3.37, 14.1, 45.87], [6.96, 11.09, 44.46], [5.67, 14.64, 44.46], [2.81, 12.87, 44.46], [4.63, 12.06, 44.45], [0.98, 13.67, 44.45], [3.39, 14.12, 43.09], [4.56, 1.61, 43.09], [1.11, 13.59, 41.72], [4.5, 12.14, 41.72], [3.98, 0.36, 41.72], [5.8, 14.56, 41.72], [6.82, 11.17, 41.72], [4.56, 1.62, 40.35], [3.39, 14.12, 40.35], [6.96, 11.09, 38.98], [5.67, 14.64, 38.98], [2.81, 12.87, 38.98], [4.63, 12.06, 38.98], [0.98, 13.67, 38.98], [3.38, 14.13, 37.59], [4.56, 1.62, 37.62], [1.13, 13.64, 36.28], [4.51, 12.14, 36.34], [3.97, 0.36, 36.24], [5.81, 14.6, 36.24], [6.84, 11.22, 36.35], [4.58, 1.71, 34.88], [3.46, 14.24, 34.82], [7.01, 11.28, 33.47], [5.64, 14.4, 33.61], [2.85, 12.76, 33.52], [4.66, 12.09, 33.83], [1.07, 13.66, 33.73], [4.51, 1.53, 32.12], [6.76, 6.33, 50.98], [2.19, 1.08, 49.87], [1.04, 4.54, 49.86], [5.03, 2.63, 49.93], [6.95, 2.22, 49.94], [3.47, 3.78, 49.91], [5.83, 4.3, 48.68], [6.99, 6.76, 48.38], [3.46, 3.61, 47.15], [6.84, 2.14, 47.16], [6.3, 5.33, 47.21], [1.15, 4.56, 47.19], [2.16, 1.22, 47.21], [6.89, 6.59, 45.76], [5.71, 4.1, 45.87], [2.28, 1.09, 44.46], [0.99, 4.64, 44.46], [5.14, 2.87, 44.46], [6.97, 2.06, 44.45], [3.32, 3.67, 44.45], [5.73, 4.12, 43.09], [6.9, 6.62, 43.09], [3.45, 3.59, 41.72], [6.83, 2.14, 41.72], [6.31, 5.37, 41.72], [1.12, 4.56, 41.72], [2.15, 1.17, 41.72], [6.9, 6.62, 40.35], [5.73, 4.11, 40.35], [2.28, 1.09, 38.98], [0.99, 4.64, 38.98], [5.14, 2.87, 38.98], [6.97, 2.06, 38.98], [3.32, 3.67, 38.98], [5.72, 4.07, 37.54], [6.89, 6.58, 37.63], [3.4, 3.62, 36.17], [6.84, 2.14, 36.23], [6.25, 5.33, 36.19], [1.07, 4.56, 36.15], [2.15, 1.23, 36.22], [6.82, 6.78, 34.96], [5.71, 4.23, 34.65], [2.24, 0.94, 33.48], [0.91, 4.68, 33.17], [5.15, 2.72, 33.46], [6.89, 1.96, 33.4], [3.24, 3.61, 33.3], [6.97, 6.82, 32.21], [2.09, 11.33, 50.98], [4.53, 6.08, 49.87], [3.38, 9.54, 49.86], [0.36, 7.63, 49.93], [2.27, 7.23, 49.94], [5.8, 8.78, 49.91], [1.15, 9.3, 48.68], [2.31, 11.76, 48.38], [5.8, 8.61, 47.15], [2.16, 7.14, 47.16], [1.62, 10.34, 47.21], [3.48, 9.56, 47.19], [4.49, 6.22, 47.21], [2.22, 11.59, 45.76], [1.03, 9.1, 45.87], [4.62, 6.09, 44.46], [3.33, 9.64, 44.46], [0.47, 7.87, 44.46], [2.29, 7.06, 44.45], [5.66, 8.67, 44.45], [1.05, 9.12, 43.09], [2.22, 11.62, 43.09], [5.79, 8.59, 41.72], [2.16, 7.14, 41.72], [1.64, 10.37, 41.72], [3.46, 9.56, 41.72], [4.49, 6.17, 41.72], [2.22, 11.62, 40.35], [1.05, 9.12, 40.35], [4.62, 6.09, 38.98], [3.33, 9.64, 38.98], [0.47, 7.87, 38.98], [2.29, 7.06, 38.98], [5.66, 8.67, 38.98], [1.04, 9.09, 37.6], [2.23, 11.59, 37.71], [5.81, 8.61, 36.41], [2.19, 7.12, 36.32], [1.59, 10.43, 36.25], [3.53, 9.52, 36.33], [4.47, 6.15, 36.31], [2.31, 11.74, 35.12], [1.12, 9.31, 34.8], [4.43, 6.04, 33.06], [3.58, 9.58, 33.89], [0.51, 7.8, 33.67], [2.31, 7.23, 33.74], [6.0, 9.04, 33.24], [2.35, 11.23, 32.62]], "largest_force_eV_per_A": 0.02}, "notes_on_the_results": {"warnings": ["Sr₂TiO₄'s bare levels, and so the dipole, are those of its partly filled plane, and may be far from a real surface's. So may the line-up, where the crystals hardly bond.", "The joined cell has rearranged, moving an atom of O in La₂SiO₅ by 1.7 Å, and another search could end elsewhere."]}, "run_times": ["structure search with the learned potential PET-MAD and D3 (339 atoms): 1,309 s on 16 vCPUs (AMD EPYC).", "r²SCAN+rVV10 potentials and edges of a bulk crystal in our DFT code, 2 runs (7 to 32 atoms): 4 to 19 s each on 16 vCPUs (AMD EPYC, Intel Xeon).", "HSE06 band edges of a bulk crystal in our DFT code (32 atoms): 12 s on 60 vCPUs (AMD EPYC).", "HSE06 band edges of a bulk crystal in our DFT code (7 atoms): 5 s on 16 vCPUs (AMD EPYC).", "r²SCAN+rVV10 relaxation of a slab in our DFT code, 3 runs (147 to 339 atoms): 143 to 1,721 s each on 16 vCPUs (Intel Xeon).", "r²SCAN+rVV10 single point of a slab in our DFT code (339 atoms): 443 s on 60 vCPUs (Intel Xeon).", "r²SCAN+rVV10 single point of a slab in our DFT code, 2 runs (147 to 192 atoms): 157 to 267 s each on 16 vCPUs (Intel Xeon)."]}